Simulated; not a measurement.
{"formula": "RaRuCl6", "space_group": "C2/c", "property": "magnetic ground state among collinear orders", "method": {"name": "r²SCAN+rVV10", "program": "dft", "known_error": "On insulators without a U in our tests, it told rightly whether a magnet has a net moment or is an antiferromagnet in 124 of 135, missed measured ordered moments by 0.4 μB on average, and gave an order to 9 of 22 that really have none."}, "notes": ["The moments are spins alone, and a site's is that within a sphere whose radius is about 0.4 of its atom's shortest bond. That holds only a third to three quarters of a 4d or 5d ion's spin.", "A label such as Cl1 counts that element's sites, in the structure's order.", "The values with spin–orbit coupling rest on a further run, with no atom moved and the spins started along c. All the others leave it out.", "Nearly all the compounds of Ra from which the hull is built are copies of like elements' compounds, so a missing competing phase is likelier than usual.", "Without a U, the gap in r²SCAN+rVV10 of a compound with moments on an open d shell can be several times too narrow.", "The magnetic orders were compared without spin–orbit coupling, which is strong on Ru, and can change which is lowest."], "caution": "Some of these results are doubtful; see the notes after them.", "structure": {"cell": {"a": 9.621, "b": 8.656, "c": 10.746, "beta": 92.88}, "sites": [["Ra", "4e", 0, 0.5166, 0.25], ["Ru", "4c", 0.25, 0.25, 0], ["Cl", "8f", 0.0243, 0.1869, 0.9415], ["Cl", "8f", 0.1927, 0.4853, 0.5071], ["Cl", "8f", 0.2015, 0.2162, 0.212]], "relaxed_in": "r²SCAN+rVV10", "starting_structure": "a guess, made by putting other elements into another crystal's structure, with its cell estimated from like compounds, by learned potentials and a fit to DFT's volumes"}, "values": {"magnetic_order": "antiferromagnetic", "kind_of_order_is_decided_in_this_method": true, "net_moment_μB_per_formula_unit": 0.0, "site_moments_μB": {"Ru": [1.3, -1.3], "Cl1": [0.1, -0.1]}, "with_spin_orbit": {"sizes_of_spin_moments_μB": {"Ru": 1.29}}, "without_it_on_the_same_k_points": {"sizes_of_spin_moments_μB": {"Ru": 1.3}}, "list_of_orders": [{"order": "the ground state's order (spins opposed in all of the Ru–Ru pairs at 6.47 Å, none at 6.90 Å and all at 7.03 Å)", "energy_meV_per_magnetic_atom": -8.7}, {"order": "spins opposed in all of the Ru–Ru pairs at 6.47 Å, half at 6.90 Å and half at 7.03 Å", "energy_meV_per_magnetic_atom": -7.7}, {"order": "spins opposed in all of the Ru–Ru pairs at 6.47 Å, all at 6.90 Å and none at 7.03 Å", "energy_meV_per_magnetic_atom": -6.6}, {"order": "spins opposed in half of the Ru–Ru pairs at 6.47 Å, half at 6.90 Å and all at 7.03 Å", "energy_meV_per_magnetic_atom": -4.7}, {"order": "parallel spins", "energy_meV_per_magnetic_atom": 0}]}, "ground_state": {"method": "r²SCAN+rVV10", "program": "dft", "energy_above_hull_meV_per_atom": 0}, "notes_on_the_results": {"notes": ["By their coarse meshes of k-points, the list's energies can be several meV off.", "Spins are opposed in all of the Ru–Ru pairs at 6.47 Å and in none at 6.90 Å. The spins form alternating (100) layers, 4.8 Å apart. With its spins parallel, the net moment is 2.00 μB per formula unit, which counts the spin outside the spheres too.", "This is the lowest state found from ten collinear starts. The list's distances and energies, per Ru, are from rougher runs with fewer k-points, on the structure relaxed from parallel spins. With the full k-points, and relaxed only where that promised a gain, this state lies 8.5 meV per Ru below parallel spins. Relaxing this order promised next to no gain, so its structure is the one to which the parallel start relaxed. The list leaves out further states, from −3.6 up."]}}